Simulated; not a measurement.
{"series": "Substitution in water of F[B-:1](F)(F)[OH:2], with 3 further water molecules", "what_changes": "the etchant", "about": "These values are gathered from the members' own records, and the series may have further members that aren't given here. A pair of members is compared in the methods that have both. The methods disagree on it if two put it in opposite orders, each by more than any stated margin, and it's otherwise too close to tell if one is within that margin. Signs are counted likewise. A percentage is null where the mean size is within the margin. Agreement between methods doesn't show that they're right.", "quantities": [{"quantity": "the free-energy barrier at 25 °C, in kJ/mol, as the largest rise from the separate reactants, their complex or an intermediate", "methods_and_checks": ["Each cluster is a free molecule, whose name gives the bond that breaks after a dash, or as atoms 1 and 2 of its SMILES, and one step's rate isn't a film's etch rate. The functionals' values are def2-TZVPD single points by PySCF 2.15.1, in SMD water unless another continuum is named, on B3LYP-D4's structures, which a learned potential proposed, and with B3LYP-D4's vibrations. Any CCSD(T) is Psi4 1.11's DLPNO, with MP2's correction to the basis limit and ωB97M-V's solvation. The separate reactants are the cluster alone, and the etchant with its waters, each at 1 mol/L but for water, which is pure. Every method's barrier is along the path whose top is the lowest found by ωB97M-V, though it may start from a minimum beside that path, and every method's highest free energy is on that same path, which needn't be the lowest by the other methods. These calculations missed their check against measurements. ωB97M-V's barriers are 13 kJ/mol (17%) off on average for molecules in water, and order 49 of 53 clearly different pairs rightly, but its differences are about as far off as the measured ones are large. Against films' etch rates it's 27 kJ/mol (30%) off for Si, Ge and their compounds, and 44 (54%) too low for metals' oxides. It orders only 24 of 35 clear pairs of films rightly, and wrongly makes nitride faster than silica in dilute HF, and Ge slower than Si in H₂O₂.", {"for": ["HF with H₃O⁺"], "about": "The etchant's parts start together, and the cost of bringing them together from a dilute bath is left out."}], "members": [{"member": "HF", "note": "Direct.", "ωB97M-V": 106.6, "PBE0-D3(BJ)": 117.2, "r²SCAN-D4": 104.1, "LC-ωPBE-D3(BJ)": 119.7, "CCSD(T)": 107.0, "ωB97M-V in C-PCM": 113.8}, {"member": "HF with H₃O⁺", "note": "Direct. Its zero leaves out the coming together of HF and H₃O⁺ from a dilute bath, whose free energy is +21 kJ/mol by ωB97M-V at 1 mol/L, from three waters round each.", "ωB97M-V": 81.1, "PBE0-D3(BJ)": 94.9, "r²SCAN-D4": 85.5, "LC-ωPBE-D3(BJ)": 94.4, "CCSD(T)": 77.7, "ωB97M-V in C-PCM": 76.6}], "agreement": {"margin": 4.0, "all methods": {"on_each_member's_sign": {"agree": 2, "disagree": 0}, "on_each_pair's_order": {"agree": 1, "disagree": 0}}, "PBE0-D3(BJ) against ωB97M-V": {"on_each_member's_sign": {"agree": 2, "disagree": 0}, "on_each_pair's_order": {"agree": 1, "disagree": 0}, "mean_difference": 12.2, "mean_absolute_difference_as_percent_of_the_mean_size": 13.0, "mean_absolute_difference_in_changes_between_members_as_percent_of_their_mean_size": 12.5}, "r²SCAN-D4 against ωB97M-V": {"on_each_member's_sign": {"agree": 2, "disagree": 0}, "on_each_pair's_order": {"agree": 1, "disagree": 0}, "mean_difference": 0.95, "mean_absolute_difference_as_percent_of_the_mean_size": 3.7, "mean_absolute_difference_in_changes_between_members_as_percent_of_their_mean_size": 27.1}, "LC-ωPBE-D3(BJ) against ωB97M-V": {"on_each_member's_sign": {"agree": 2, "disagree": 0}, "on_each_pair's_order": {"agree": 1, "disagree": 0}, "mean_difference": 13.2, "mean_absolute_difference_as_percent_of_the_mean_size": 14.1, "mean_absolute_difference_in_changes_between_members_as_percent_of_their_mean_size": 0.8}, "CCSD(T) against ωB97M-V": {"on_each_member's_sign": {"agree": 2, "disagree": 0}, "on_each_pair's_order": {"agree": 1, "disagree": 0}, "mean_difference": -1.5, "mean_absolute_difference_as_percent_of_the_mean_size": 2.0, "mean_absolute_difference_in_changes_between_members_as_percent_of_their_mean_size": 14.9}, "ωB97M-V in C-PCM against ωB97M-V": {"on_each_member's_sign": {"agree": 2, "disagree": 0}, "on_each_pair's_order": {"agree": 1, "disagree": 0}, "mean_difference": 1.35, "mean_absolute_difference_as_percent_of_the_mean_size": 6.2, "mean_absolute_difference_in_changes_between_members_as_percent_of_their_mean_size": 45.9}}}, {"quantity": "the path's highest free energy above the separate reactants at 25 °C, in kJ/mol", "methods_and_checks": ["Each cluster is a free molecule, whose name gives the bond that breaks after a dash, or as atoms 1 and 2 of its SMILES, and one step's rate isn't a film's etch rate. The functionals' values are def2-TZVPD single points by PySCF 2.15.1, in SMD water unless another continuum is named, on B3LYP-D4's structures, which a learned potential proposed, and with B3LYP-D4's vibrations. Any CCSD(T) is Psi4 1.11's DLPNO, with MP2's correction to the basis limit and ωB97M-V's solvation. The separate reactants are the cluster alone, and the etchant with its waters, each at 1 mol/L but for water, which is pure. Every method's barrier is along the path whose top is the lowest found by ωB97M-V, though it may start from a minimum beside that path, and every method's highest free energy is on that same path, which needn't be the lowest by the other methods. These calculations missed their check against measurements. ωB97M-V's barriers are 13 kJ/mol (17%) off on average for molecules in water, and order 49 of 53 clearly different pairs rightly, but its differences are about as far off as the measured ones are large. Against films' etch rates it's 27 kJ/mol (30%) off for Si, Ge and their compounds, and 44 (54%) too low for metals' oxides. It orders only 24 of 35 clear pairs of films rightly, and wrongly makes nitride faster than silica in dilute HF, and Ge slower than Si in H₂O₂.", {"for": ["HF with H₃O⁺"], "about": "The etchant's parts start together, and the cost of bringing them together from a dilute bath is left out."}], "members": [{"member": "HF", "ωB97M-V": 106.6, "PBE0-D3(BJ)": 117.2, "r²SCAN-D4": 104.1, "LC-ωPBE-D3(BJ)": 119.7, "CCSD(T)": 107.0, "ωB97M-V in C-PCM": 113.8}, {"member": "HF with H₃O⁺", "ωB97M-V": 75.2, "PBE0-D3(BJ)": 88.3, "r²SCAN-D4": 78.3, "LC-ωPBE-D3(BJ)": 94.0, "CCSD(T)": 67.5, "ωB97M-V in C-PCM": 55.0}], "agreement": {"margin": 4.0, "all methods": {"on_each_member's_sign": {"agree": 2, "disagree": 0}, "on_each_pair's_order": {"agree": 1, "disagree": 0}}, "PBE0-D3(BJ) against ωB97M-V": {"on_each_member's_sign": {"agree": 2, "disagree": 0}, "on_each_pair's_order": {"agree": 1, "disagree": 0}, "mean_difference": 11.9, "mean_absolute_difference_as_percent_of_the_mean_size": 13.0, "mean_absolute_difference_in_changes_between_members_as_percent_of_their_mean_size": 8.0}, "r²SCAN-D4 against ωB97M-V": {"on_each_member's_sign": {"agree": 2, "disagree": 0}, "on_each_pair's_order": {"agree": 1, "disagree": 0}, "mean_difference": 0.3, "mean_absolute_difference_as_percent_of_the_mean_size": 3.1, "mean_absolute_difference_in_changes_between_members_as_percent_of_their_mean_size": 17.8}, "LC-ωPBE-D3(BJ) against ωB97M-V": {"on_each_member's_sign": {"agree": 2, "disagree": 0}, "on_each_pair's_order": {"agree": 1, "disagree": 0}, "mean_difference": 16.0, "mean_absolute_difference_as_percent_of_the_mean_size": 17.5, "mean_absolute_difference_in_changes_between_members_as_percent_of_their_mean_size": 18.2}, "CCSD(T) against ωB97M-V": {"on_each_member's_sign": {"agree": 2, "disagree": 0}, "on_each_pair's_order": {"agree": 1, "disagree": 0}, "mean_difference": -3.65, "mean_absolute_difference_as_percent_of_the_mean_size": 4.5, "mean_absolute_difference_in_changes_between_members_as_percent_of_their_mean_size": 25.8}, "ωB97M-V in C-PCM against ωB97M-V": {"on_each_member's_sign": {"agree": 2, "disagree": 0}, "on_each_pair's_order": {"agree": 1, "disagree": 0}, "mean_difference": -6.5, "mean_absolute_difference_as_percent_of_the_mean_size": 15.1, "mean_absolute_difference_in_changes_between_members_as_percent_of_their_mean_size": 87.3}}}]}